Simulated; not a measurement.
{"film": "amorphous In–Ga–Zn oxide (In:Ga:Zn = 2:3:1)", "defect": "one added Cl", "series": "Added Cl atoms in amorphous In–Ga–Zn oxide (In:Ga:Zn = 2:3:1), from site to site", "method": "Plane-wave PAW DFT in our DFT code, at the one k-point (¼, ¼, ¼) and at the film's own fixed lattice. r²SCAN found the structures, with the middle of a smooth cutoff at 330 eV in the searches and then at 540 eV. HSE06, DD-PBE0 and HISS are single points at those structures, at 510 eV. DD-PBE0 has 1/ε∞ = 0.282 of exact exchange, by the film's calculated ε∞, and HISS is a double range-separated hybrid. An even number of electrons was relaxed without spin, and then tested for a lower magnetic state in r²SCAN, but not in the hybrids. \"HSE06, relaxed\" is no single point, but has each structure converged again in HSE06. At each charge DFT relaxed starting structures about the site. Where a first round of those gave a form of the wanted sort, with an even number of electrons, a learned potential proposed more. The lowest form of that sort was taken, which needn't be the lowest in the cell. Where hops were searched, it then settled, step by step, into any lower minimum that it reaches with its charge kept, either over less than 0.2 eV or, if that minimum is no hop away, by a way no higher than its lowest hop. The film wasn't annealed about it. Only the ion Cl⁻ was searched, between the film's atoms or in the place of an O that it pushes out. The first starts lay within about 3.5 Å of the chosen O, and were followed wherever they relaxed to. A hop moves the defect by over 1.5 Å, or changes which anions are bonded to each other. It keeps its charge all the way, and in r²SCAN has a barrier back of at least 0.15 eV. Ways on which the charge leaves for a band weren't aimed at, and don't count. A move of under 2.5 Å counts only if the ion both loses a metal and gains one. Changing places with an O was hardly searched. A hop may only cross the void that it's in, and leaving that can take several times as much, so the lowest doesn't show how mobile it is. A hop's barrier is r²SCAN's highest saddle over the start, with no zero-point energy or correction for images. Where it has several, those within 0.1 eV of that one were tested too, and some lower ones, as where its prefactor is large. Its rate adds the waiting time over any of them that lengthens the wait by a quarter or more in some method. An untested one may still be the slowest. A rate is along that one way, and counts no time in any minimum but the start. A hop's end may fall further. A single hop may be undone, so these aren't the activation energies of diffusion. Climbing-image nudged elastic bands (NEBs) ran towards the likeliest neighbouring minima. A saddle was sought at each hump, and any that converged was relaxed down both sides, until saddles, or NEBs with no hump, joined the two ends, or a few rounds had run. The lowest hops found are given, with each sort of end in turn. Rates are from harmonic transition-state theory with quantum modes and no thermal expansion, times Skodje and Truhlar's tunnelling factor for a parabolic barrier. A prefactor is one saddle's rate divided by exp(−barrier/kT), so it includes the zero-point energy, which the barrier leaves out. Every method's rate has r²SCAN's prefactor, in which any other mode within 15 cm⁻¹ of zero counts as 15. The modes are the whole cell's, at the lower cutoff. Structures and charges are r²SCAN's. A way that was still unjoined after a few rounds of NEBs was dropped, unless those put it under every joined hop, in which case more were run. In, Ga and Zn count as bonded to O, F or N within 2.65, 2.35 and 2.5 Å, and to Cl within 0.35 more. Two anions are bonded within 2.1 Å, or 2.3 with Cl. A metal's count of O leaves out an added O₂. Its bond to O is broken or made if it passes that length by 0.15 Å on both sides.", "film's_making": "The film is modelled by 8 cubic, periodic and stoichiometric cells of 174 atoms, with no surface and no hydrogen of their own. A learned potential cooled each from a melt, at 10 K/ps from 1,900 to 700 K, at no pressure. r²SCAN relaxed the cells to zero pressure, though a cube keeps a shear stress of about 1 GPa, and aged them: it put a vacancy (neutral, and +2) or a proton at each O, or a hydride beside each metal atom, relaxed, undid that and relaxed again, and kept any form that was over 0.04 eV lower with no O–O or metal–metal bond. A wider search can still find lower ones. A sputtered or ALD film isn't made so, and its structure may differ.", "known_errors": "At 14 sites of seven such defects in two compositions, r²SCAN's search was repeated with about twice the starts and paths. Two, of F and Cl in an O's place, found lower starts and hadn't ended. Of the others' 14 lowest barriers, eight stayed within 0.05 eV, and six fell, by 3 to 23%, so a lower hop is often missed. Converged again in cells four times as large, in r²SCAN at the lower cutoff, 13 barriers moved by 0.06 eV (root mean square; 4% of their mean), and one of them by about 20%. Another, which moves 26 atoms, didn't converge there. At the same structures, 94 r²SCAN barriers, none of them O₂'s, differed in VASP by 0.05 eV (root mean square; 4% of their mean), and the oxide ion's by 9%. Against the RPA at the same structures, 131 barriers of F, Cl, N₂ and the oxide ion differed by 8% in r²SCAN, 4% in HSE06, 5% in DD-PBE0 and 14% in HISS (root mean squares, over their mean of 1.3 eV). These defects' prefactors weren't tested, and nor was the harmonic approximation.", "lab_check": "We know of no measured barrier or rate that is surely this defect's, so these values are unchecked.", "cell": {"atoms": "In24 Ga36 Zn12 O102", "side_Å": 12.92, "film's_density_g/cm³": 5.81}, "site": "cell 8, site 137, an O that was chosen at random, apart from its cell's others", "charges": [{"charge": "−1", "start": {"it_is": "a chloride ion", "its_anions": [{"atom": "Cl", "its_metals_(and_how_many_O_each_has)": "In at 2.45 Å (5 O), Ga at 2.68 Å (5 O), In at 2.89 Å (5 O)", "Bader_charge_e": -0.67}]}, "search": "21 relaxations at neighbouring places, 37 NEBs and 10 saddles, some of which may be the same", "hops": [{"hop": "Cl moves to another place", "its_move_Å": 3.11, "its_metals": {"kept": "none", "lost": "In2Ga", "gained": "InGa2Zn"}, "saddles_on_the_way": 1, "film's_change": {"furthest_move": "Cl by 3.11 Å", "move_over_0.5_Å": "1 Cl, 6 O, 1 Zn, 1 Ga and 1 In", "bonds_broken": "1 In–O, 1 Ga–O and 5 Zn–O", "bonds_made": "4 In–O, 4 Ga–O and 1 Zn–O"}, "saddle": {"its_unstable_mode_moves_most": "Cl", "its_anions": [{"atom": "Cl", "its_metals_(and_how_many_O_each_has)": "Ga at 2.39 Å (4 O), In at 2.48 Å (5 O)", "Bader_charge_e": -0.64}], "atoms_within_3.5_Å_of_the_moving_Cl_xyz": "Cl 0.00 0.00 0.00; Ga -1.13 -2.10 0.05; In -1.58 0.86 1.71; Ga 1.60 -1.51 -1.65; O -2.55 -0.91 0.57; O 0.63 -2.73 -0.47; O -1.10 2.61 0.49; O 1.72 2.19 -0.72; O -0.09 -1.23 -2.61; O 2.78 -0.82 -0.32; O 1.88 1.27 1.83; Ga 2.58 -0.34 1.45; In -1.74 0.49 -2.84", "imaginary_wavenumber_cm⁻¹": 42}, "end": {"it_is": "a chloride ion", "its_anions": [{"atom": "Cl", "its_metals_(and_how_many_O_each_has)": "Zn at 2.33 Å (3 O), In at 2.45 Å (5 O), Ga at 2.55 Å (4 O), Ga at 2.68 Å (4 O)", "Bader_charge_e": -0.66}]}, "end_over_the_start_eV": {"r²SCAN": 1.44, "HSE06": 1.42, "DD-PBE0": 1.41, "HISS": 1.33, "HSE06, relaxed": 1.42}, "barrier_eV": {"r²SCAN": 1.75, "HSE06": 1.69, "DD-PBE0": 1.68, "HISS": 1.61, "HSE06, relaxed": 1.69}, "barrier's_range_across_methods": {"eV": 0.15, "percent_of_their_mean": 9}, "zero-point_change_eV": 0.07, "rates": {"100 °C": {"prefactor_THz": 0.25, "log10_of_the_rate_per_second": {"r²SCAN": -12.3, "HSE06": -11.5, "DD-PBE0": -11.3, "HISS": -10.3, "HSE06, relaxed": -11.4}, "range_in_decades": 2.0}, "250 °C": {"prefactor_THz": 0.38, "log10_of_the_rate_per_second": {"r²SCAN": -5.3, "HSE06": -4.7, "DD-PBE0": -4.6, "HISS": -3.9, "HSE06, relaxed": -4.7}, "range_in_decades": 1.4}, "400 °C": {"prefactor_THz": 0.45, "log10_of_the_rate_per_second": {"r²SCAN": -1.5, "HSE06": -1.0, "DD-PBE0": -1.0, "HISS": -0.4, "HSE06, relaxed": -1.0}, "range_in_decades": 1.1}}}, {"hop": "Cl moves to another place", "its_move_Å": 3.51, "its_metals": {"kept": "In", "lost": "InGa", "gained": "InGa"}, "saddles_on_the_way": 1, "film's_change": {"furthest_move": "Cl by 3.51 Å", "move_over_0.5_Å": "1 Cl, 8 O, 1 Ga, 1 Zn and 1 In", "bonds_broken": "3 In–O, 2 Ga–O and 4 Zn–O", "bonds_made": "4 In–O, 1 Ga–O and 4 Zn–O"}, "saddle": {"its_unstable_mode_moves_most": "Cl", "its_anions": [{"atom": "Cl", "its_metals_(and_how_many_O_each_has)": "In at 2.48 Å (5 O), In at 2.51 Å (6 O), In at 2.57 Å (6 O), Ga at 2.62 Å (4 O), In at 2.84 Å (6 O)", "Bader_charge_e": -0.67}], "atoms_within_3.5_Å_of_the_moving_Cl_xyz": "Cl 0.00 0.00 0.00; In -0.78 1.74 1.58; In 0.05 -2.12 -1.34; In 2.12 -0.39 1.41; O -1.99 -0.83 -1.44; Ga -1.58 1.06 -1.79; O -0.70 2.48 -0.62; O 1.73 -2.01 0.14; O 0.76 0.70 2.59; In -2.43 -1.21 0.82; O 2.30 1.67 0.18; O -2.68 0.93 0.96; O -0.86 -2.91 0.53; O 0.96 -0.95 -2.81; Ga 1.15 2.77 -1.06", "imaginary_wavenumber_cm⁻¹": 66}, "end": {"it_is": "a chloride ion", "its_anions": [{"atom": "Cl", "its_metals_(and_how_many_O_each_has)": "In at 2.57 Å (4 O), In at 2.65 Å (6 O), Ga at 2.66 Å (4 O)", "Bader_charge_e": -0.7}]}, "end_over_the_start_eV": {"r²SCAN": 1.66, "HSE06": 1.69, "DD-PBE0": 1.73, "HISS": 1.79, "HSE06, relaxed": 1.64}, "barrier_eV": {"r²SCAN": 2.25, "HSE06": 2.26, "DD-PBE0": 2.3, "HISS": 2.4, "HSE06, relaxed": 2.24}, "barrier's_range_across_methods": {"eV": 0.16, "percent_of_their_mean": 7}, "zero-point_change_eV": 0.0, "rates": {"100 °C": {"prefactor_THz": 4.9, "log10_of_the_rate_per_second": {"r²SCAN": -17.7, "HSE06": -17.9, "DD-PBE0": -18.4, "HISS": -19.7, "HSE06, relaxed": -17.6}, "range_in_decades": 2.2}, "250 °C": {"prefactor_THz": 5.3, "log10_of_the_rate_per_second": {"r²SCAN": -8.9, "HSE06": -9.1, "DD-PBE0": -9.4, "HISS": -10.4, "HSE06, relaxed": -8.8}, "range_in_decades": 1.5}, "400 °C": {"prefactor_THz": 5.5, "log10_of_the_rate_per_second": {"r²SCAN": -4.1, "HSE06": -4.2, "DD-PBE0": -4.5, "HISS": -5.2, "HSE06, relaxed": -4.0}, "range_in_decades": 1.2}}}], "barriers_of_the_other_hops_that_were_found,_in_r²SCAN_at_the_lower_cutoff_eV": [2.29]}], "note_on_the_runs": "A run of rough relaxations has up to four, with the time of all and the steps of the longest.", "run_times": ["rough r²SCAN relaxations of a search, in our DFT code, 6 runs (175 atoms): 160 to 1,104 s each on 4 vCPUs (AMD EPYC, Intel Xeon).", "rough r²SCAN bands, with their saddles and descents, in our DFT code, 37 runs (175 atoms): 260 to 3,376 s each on 4 vCPUs (AMD EPYC, AMD EPYC 9755, Intel Xeon).", "r²SCAN saddle search and single point, in our DFT code, 2 runs (175 atoms): 271 to 401 s each on 8 vCPUs (AMD EPYC, AMD EPYC 9755).", "single points in HSE06, DD-PBE0, HISS, with the search for lower states, in our DFT code, 4 runs (175 atoms): 41 to 44 s each on one H100.", "HSE06 saddle search and single point, in our DFT code, 2 runs (175 atoms): 34 to 35 s each on one H100.", "r²SCAN relaxation and single point, in our DFT code, 2 runs (175 atoms): 216 to 297 s each on 8 vCPUs (AMD EPYC, AMD EPYC 9755).", "HSE06 relaxation and single point, in our DFT code, 2 runs (175 atoms): 24 to 38 s each on one H100.", "the whole cell's rough r²SCAN force constants, by finite differences, in our DFT code, 3 runs (175 atoms): 189 to 250 s each on one H100."]}